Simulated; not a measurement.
{"formula": "Sr2Au2Pb", "space_group": "Cmmm", "property": "plasma frequency and Fermi velocity", "method": {"name": "r²SCAN", "program": "The DFT code and BoltzTraP2 26.3.1", "known_error": "In our tests on 28 metals, its plasma frequencies missed the measured ones by 13% in the median and were mostly too high, most of all in the magnets Fe and FeSn, at 1.7 and 2.6 times the measured."}, "notes": ["BoltzTraP2 interpolated the bands from 618 irreducible k-points. The sums over the Fermi surface are at 300 K, without spin–orbit coupling. The plasma frequency is Drude's, unscreened. All electrons are taken to have one mean free path λ, which isn't calculated. Correlations that make electrons heavier are left out."], "caution": "The crystal's structure or ground state is in some doubt; see the notes after the results.", "structure": {"cell": {"a": 4.596, "b": 15.652, "c": 3.979}, "sites": [["Sr", "4i", 0, 0.1297, 0], ["Au", "4j", 0, 0.3019, 0.5], ["Pb", "2c", 0.5, 0, 0.5]], "relaxed_in": "r²SCAN", "starting_structure": "a guess, made by putting other elements into another crystal's structure, and relaxing or resizing it with learned potentials"}, "values": {"plasma_frequency_eV": 4.76, "rms_fermi_velocity_1e5_m_per_s": 7.33, "resistivity_times_mean_free_path_1e-16_ohm_m2": 17.0, "lowest_plasma_frequency_eV": 3.9, "highest_plasma_frequency_eV": 5.26, "resistivity_times_mean_free_path_along_best_axis_1e-16_ohm_m2": 12.7, "resistivity_times_mean_free_path_along_worst_axis_1e-16_ohm_m2": 24.4}, "ground_state": {"method": "r²SCAN", "program": "dft", "energy_above_hull_meV_per_atom": 0, "magnetic_order": "none"}, "notes_on_the_results": {"notes": ["The plasma frequency is 5.26 eV along a, 5.00 along c and 3.90 along b, with a root mean square of 4.76. On their own k-mesh, these sums have 0.46 states per eV and atom at the Fermi level.", "The resistivity times λ is 12.7 × 10⁻¹⁶ Ω m² along a, 17.4 along c and 24.4 along b, with a harmonic mean of 17.0.", "The remaining notes are on the crystal's structure and ground state.", "Learned potentials relaxed some other structures of this formula and put them higher, and DFT didn't calculate them, so one may still be lower."]}, "run_times": {"this_property": ["r²SCAN single point with band energies, 2 runs (5 atoms, 320 k-points): 19 s (bands at 98 k-points) and 20 s (bands at 264 k-points) on 4 vCPUs (Intel Xeon).", "r²SCAN single point with band energies, 3 runs (5 atoms, 320 k-points): from 8 s (bands at 320 k-points) to 12 s (bands at 618 k-points) on 16 vCPUs (Intel Xeon), summing to 28 s.", "BoltzTraP2, band interpolation and Boltzmann transport, 3 runs (5 atoms, 4 bands): from 10 s (264 irreducible k-points) to 13 s (618 irreducible k-points) on 4 vCPUs (Intel Xeon), summing to 35 s.", "Together these used 12 vCPU-minutes."]}}